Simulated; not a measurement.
{"formula": "La4FeOS6", "space_group": "Cm", "property": "a calculation that gave no result", "of": {"calculation": "the dielectric response"}, "method": {"name": "the dielectric response, for the crystal as relaxed in r²SCAN", "program": "dft"}, "notes": ["Perturbation theory here doesn't take r²SCAN with spin. So this calculation moves atoms for the vibrations and the Born charges, and takes the electronic permittivity from HSE06, or failing that from PBEsol. It also repeats the whole in PBEsol, for comparison.", "The remaining notes are on the crystal's structure and ground state.", "r²SCAN can choose the wrong magnetic order, or give one to a crystal that really has none."], "caution": "The crystal's structure or ground state is in some doubt; see the notes after the results.", "structure": {"cell": {"a": 16.492, "b": 9.458, "c": 7.016, "beta": 90.97}, "sites": [["La", "2a", 0, 0, 0], ["La", "2a", 0.1359, 0, 0.4695], ["La", "2a", 0.4616, 0, 0.9712], ["La", "2a", 0.6015, 0, 0.508], ["La", "4b", 0.2023, 0.2023, 0.0076], ["La", "4b", 0.3981, 0.2065, 0.5015], ["Fe", "2a", 0.794, 0, 0.2686], ["Fe", "2a", 0.799, 0, 0.9167], ["O", "2a", 0.1337, 0, 0.1265], ["O", "2a", 0.466, 0, 0.6257], ["S", "2a", 0.2701, 0, 0.7287], ["S", "2a", 0.329, 0, 0.2287], ["S", "2a", 0.6667, 0, 0.9134], ["S", "2a", 0.9238, 0, 0.3778], ["S", "4b", 0.0322, 0.298, 0.2272], ["S", "4b", 0.0666, 0.2015, 0.7233], ["S", "4b", 0.2332, 0.3055, 0.3955], ["S", "4b", 0.3675, 0.3001, 0.896]], "relaxed_in": "r²SCAN", "starting_structure": "a guess, made by putting other elements into another crystal's structure, and relaxing or resizing it with learned potentials"}, "ground_state": {"method": "r²SCAN", "program": "dft", "energy_above_hull_meV_per_atom": 26, "magnetic_order": "antiferromagnetic"}, "notes_on_the_results": {"notes": ["It was stopped before it finished.", "The remaining notes are on the crystal's structure and ground state.", "The crystal's relaxation began in space group P3m1 with 24 atoms in the primitive cell, and didn't keep that symmetry.", "Without a U, the gap in r²SCAN of a compound with moments on an open d shell can be several times too narrow."]}, "run_times": {"this_calculation": ["r²SCAN finite-difference Γ-point phonons with their ground state, unfinished (48 atoms, 45 k-points, spin-polarised): 10 h on 16 vCPUs (Intel Xeon)."]}}